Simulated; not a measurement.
{"formula": "Mg2RhO2(BO3)", "space_group": "Pbam", "property": "elastic stiffness", "method": {"name": "r²SCAN, from the stresses under strains of about 1% with the atoms relaxed, at 0 K", "program": "dft", "known_error": "In our tests of r²SCAN on semiconductors and insulators without moments, the bulk modulus was typically 6% from the measured one (167 crystals), and the shear modulus 4%, mostly too high (57)."}, "notes": ["The constants are the independent ones, in Voigt's notation, with x along a and y in the plane of a and b.", "The first three moduli are a polycrystal's, as Hill's means of Reuss's and Voigt's bounds, and they give the sound speeds and the Debye temperature. The hydrostatic bulk modulus is a single crystal's, in the limit of zero pressure. The minimum conductivity is Cahill's estimate of what vibrations alone would carry in the same solid fully disordered, at high temperature, and isn't the crystal's.", "An elastically stable crystal can still have unstable vibrations.", "The remaining notes are on the crystal's structure and ground state.", "In our tests on compounds of Rh, Ir, Pd, Pt or Au with oxygen or a halogen, the gap in r²SCAN was typically 30 to 50% narrower than HSE06's, which may itself be too wide."], "values": {"bulk_modulus_GPa": 176, "shear_modulus_GPa": 89.6, "young_modulus_GPa": 230, "poisson_ratio": 0.28, "elastically_stable": true, "elastic_constants_GPa": {"C11": 316, "C12": 108, "C13": 111, "C22": 409, "C23": 73.5, "C33": 284, "C44": 46.0, "C55": 76.7, "C66": 122}, "density_g_per_cm3": 4.64, "hydrostatic_bulk_modulus_GPa": 174, "bulk_modulus_bounds_GPa": [174, 177], "shear_modulus_bounds_GPa": [82.4, 96.8], "universal_anisotropy_index": 0.89, "bulk_over_shear_modulus": 1.96, "young_moduli_along_x_y_z_GPa": [257, 367, 242], "linear_compressibilities_along_x_y_z_per_TPa": [1.79, 1.54, 2.43], "longitudinal_sound_speed_km_per_s": 7.97, "transverse_sound_speed_km_per_s": 4.39, "mean_sound_speed_km_per_s": 4.9, "debye_temperature_K": 685, "minimum_lattice_thermal_conductivity_W_per_m_K": 2.1}, "structure": {"cell": {"a": 9.201, "b": 12.188, "c": 3.093}, "sites": [["Mg", "2a", 0, 0, 0], ["Mg", "2d", 0, 0.5, 0.5], ["Mg", "4g", 0.0026, 0.2818, 0], ["Rh", "4h", 0.2437, 0.1114, 0.5], ["B", "4h", 0.229, 0.8595, 0.5], ["O", "4g", 0.1072, 0.1421, 0], ["O", "4g", 0.1137, 0.577, 0], ["O", "4h", 0.123, 0.358, 0.5], ["O", "4h", 0.1481, 0.9563, 0.5], ["O", "4h", 0.1498, 0.7625, 0.5]], "relaxed_in": "r²SCAN", "starting_structure": "a guess, made by putting other elements into another crystal's structure, and relaxing or resizing it with learned potentials"}, "ground_state": {"method": "r²SCAN", "program": "dft", "energy_above_hull_meV_per_atom": 0, "magnetic_order": "none"}, "run_times": {"this_property": ["r²SCAN relaxation in a fixed cell for the elastic constants, 7 runs (36 atoms, 60 k-points): from 7 s (1 step) to 16 s (5 steps) on 16 vCPUs (AMD EPYC), summing to 95 s."]}}